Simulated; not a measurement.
{"series": "Adsorption of the hydrides of group 15 on a free monolayer of MoS₂, with one top S in 16 missing", "what_changes": "the element", "about": "These values are gathered from the members' own records, and the series may have further members that aren't given here. A pair of members is compared in the methods that have both. The methods disagree on it if two put it in opposite orders, each by more than any stated margin, and it's otherwise too close to tell if one is within that margin. Signs are counted likewise. A percentage is null where the mean size is within the margin. Agreement between methods doesn't show that they're right.", "quantities": [{"quantity": "adsorption energy, in eV", "methods_and_checks": ["Plane-wave PAW DFT, with one adsorbate in a periodic slab's cell. A learned potential proposed the poses, r²SCAN+rVV10 relaxed the best, and the other functionals took its lowest structure, which they relaxed again on metals and left as it was elsewhere, so another form may be lower in them. Each value is for the lowest structure found in which the adsorbate stays whole, counted from the clean slab and the free adsorbate, and is negative for binding. A member that reacted in every start, or in effect in its lowest structure, is missing. Reactions weren't searched for and no barrier was calculated, so a member with no remark on a lower product may be only metastable too. Members can also differ in their cell, as each one's coverage shows, and unlike surfaces in their slab's thickness and in how fully they're ended."], "members": [{"member": "NH3", "note": "0.7 per nm²; N bonded to the surface's Mo at 2.38 Å, hydrogen-bonded; its class is unchecked against measurements", "r²SCAN+rVV10": -0.28, "rev-vdW-DF2": -0.23, "RPBE-D3": -0.15, "HSE06-D3": -0.42, "ωB97M-V": -0.38}, {"member": "PH3", "note": "0.7 per nm²; no bond to the surface; its class is unchecked against measurements", "r²SCAN+rVV10": -0.23, "rev-vdW-DF2": -0.24, "RPBE-D3": -0.27, "HSE06-D3": -0.38, "ωB97M-V": -0.31}, {"member": "AsH3", "note": "0.7 per nm²; no bond to the surface; its class is unchecked against measurements", "r²SCAN+rVV10": -0.24, "rev-vdW-DF2": -0.24, "RPBE-D3": -0.32, "HSE06-D3": -0.43, "ωB97M-V": -0.32}], "agreement": {"margin": 0.05, "all methods": {"on_each_member's_sign": {"agree": 3, "disagree": 0}, "on_each_pair's_order": {"agree": 0, "disagree": 2, "too_close_to_tell": 1}}, "rev-vdW-DF2 against r²SCAN+rVV10": {"on_each_member's_sign": {"agree": 3, "disagree": 0}, "on_each_pair's_order": {"agree": 0, "disagree": 0, "too_close_to_tell": 3}, "mean_difference": 0.0133, "mean_absolute_difference_as_percent_of_the_mean_size": 8.0, "mean_absolute_difference_in_changes_between_members_as_percent_of_their_mean_size": null}, "RPBE-D3 against r²SCAN+rVV10": {"on_each_member's_sign": {"agree": 3, "disagree": 0}, "on_each_pair's_order": {"agree": 0, "disagree": 0, "too_close_to_tell": 3}, "mean_difference": 0.00333, "mean_absolute_difference_as_percent_of_the_mean_size": 33.3, "mean_absolute_difference_in_changes_between_members_as_percent_of_their_mean_size": null}, "HSE06-D3 against r²SCAN+rVV10": {"on_each_member's_sign": {"agree": 3, "disagree": 0}, "on_each_pair's_order": {"agree": 0, "disagree": 0, "too_close_to_tell": 3}, "mean_difference": -0.16, "mean_absolute_difference_as_percent_of_the_mean_size": 64.0, "mean_absolute_difference_in_changes_between_members_as_percent_of_their_mean_size": null}, "ωB97M-V against r²SCAN+rVV10": {"on_each_member's_sign": {"agree": 3, "disagree": 0}, "on_each_pair's_order": {"agree": 0, "disagree": 0, "too_close_to_tell": 3}, "mean_difference": -0.0867, "mean_absolute_difference_as_percent_of_the_mean_size": 34.7, "mean_absolute_difference_in_changes_between_members_as_percent_of_their_mean_size": null}}}]}